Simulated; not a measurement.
{"formula": "Pd6GaGe", "space_group": "I-42m", "property": "Bader charges", "method": {"name": "r²SCAN, with Bader's analysis of the density", "program": "our DFT code", "known_error": "In our tests on over 100 crystals, our DFT code's and VASP's mean charges of an element differed by 0.01 e in the median, and by about 0.3 e at most, in perchlorates, where our DFT code's match a calculation with all the electrons."}, "notes": ["A Bader charge is not an oxidation state: in a salt it's usually smaller, and in an alloy it also counts how the atoms share the space.", "Our own script averages the atoms' charges, and gives any maximum of the density on a bond between two like atoms of a non-metal or metalloid to those atoms.", "Electrons between the atoms, as in an electride, count as an atom's unless the density has a maximum there."], "structure": {"cell": {"a": 5.408, "c": 8.097}, "sites": [["Pd", "4c", 0, 0.5, 0], ["Pd", "8i", 0.192, 0.192, 0.254], ["Ga", "2a", 0, 0, 0], ["Ge", "2b", 0, 0, 0.5]], "relaxed_in": "r²SCAN", "starting_structure": "a guess, made by putting other elements into another crystal's structure, and relaxing or resizing it with learned potentials"}, "values": {"mean_charges_e": {"Pd": -0.21, "Ga": 0.7, "Ge": 0.58}, "mean_basin_volumes_Å3": {"Pd": 15.7, "Ga": 11.6, "Ge": 12.7}}, "ground_state": {"method": "r²SCAN", "program": "our DFT code", "energy_above_hull_meV_per_atom": 15, "magnetic_order": "none"}, "run_times": {"this_property": ["Our DFT code, r²SCAN single point with Bader charges (8 atoms, 9×9×9 k-mesh): 22 s on 4 vCPUs (AMD EPYC)."]}}